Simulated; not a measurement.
{"film": "amorphous In–Si–Zn oxide (In:Si:Zn = 3:1:2)", "defect": "an oxygen vacancy", "series": "Oxygen vacancies in amorphous In–Si–Zn oxide (In:Si:Zn = 3:1:2), from site to site", "method": "Plane-wave PAW DFT in our DFT code, at the one k-point (¼, ¼, ¼) and at the film's own fixed lattice. r²SCAN found the structures, with the middle of a smooth cutoff at 330 eV in the searches and then at 540 eV. HSE06, DD-PBE0 and HISS are single points at those structures, at 510 eV. DD-PBE0 has 1/ε∞ = 0.282 of exact exchange, by the film's calculated ε∞, and HISS is a double range-separated hybrid. An even number of electrons was relaxed without spin, and then tested for a lower magnetic state in r²SCAN, but in the hybrids only at saddles with a narrow gap. \"HSE06, relaxed\" is no single point, but has each structure converged again in HSE06. At each charge DFT relaxed starting structures about the site, and for a full shell that stayed there a learned potential proposed more. The lowest form at the site was taken, which needn't be the lowest in the cell. Where hops were searched, it then settled, step by step, into any lower minimum that it reaches with its electrons kept, either over less than 0.2 eV or, if that minimum is no hop away, by a way no higher than its lowest hop. Values are for the settled form unless they say otherwise. A vacancy lies at that O site of the perfect film which is left over when all O are matched to those by the least movement, so it can move while trapped electrons stay on some of the same metals. An ionised one often settles at another site, and its main level then includes that move. Annealing, which wasn't done, would let an ionised one find lower sites and the glass close up further about it, and so raise its levels. Where no other start held two electrons, some moved metals or an O by 1 to 3 Å to make room for them, and how fast such a form arises is unknown. A hop moves an O or H by over 1.5 Å to another site, or changes what an H is bonded to. It keeps any trapped electrons at every minimum and saddle on its way, and in r²SCAN has a barrier back of at least 0.15 eV. Its barrier is r²SCAN's highest saddle over the start, with no zero-point energy or correction for images. Where it has several, those within 0.1 eV of that one were tested too, and some lower ones, as where its prefactor is large. Its rate adds the waiting time over any of them that lengthens the wait by a quarter or more in some method. An untested one may still be the slowest. A rate is along that one way, and counts no time in any minimum but the start. A hop's end may fall further. A single hop may be undone, so these aren't the activation energies of diffusion. Climbing-image nudged elastic bands (NEBs) ran towards the likeliest neighbouring minima. A saddle was sought at each hump, and any that converged was relaxed down both sides, until saddles, or NEBs with no hump, joined the two ends, or a few rounds had run. The lowest hops found are given, with each sort of end in turn. Rates are from harmonic transition-state theory with quantum modes and no thermal expansion, times Skodje and Truhlar's tunnelling factor for a parabolic barrier. A prefactor is one saddle's rate divided by exp(−barrier/kT), so it includes the zero-point energy, which the barrier leaves out. Every method's rate has r²SCAN's prefactor, in which any other mode within 15 cm⁻¹ of zero counts as 15. The modes are the whole cell's, at the lower cutoff. Structures and charges are r²SCAN's. A metal counts as bonded to O and to H within 2.65 and 2.45 Å for In, 2.15 and 1.95 Å for Si and 2.5 and 2.25 Å for Zn. A bond to O is broken or made if it passes that by 0.15 Å on both sides. Coordinates are in Å from the O, the vacant site, the H or the middle of two H.", "film's_making": "The film is modelled by 6 cubic and periodic cells of 145 atoms, with no surface and no hydrogen of their own. They're fully oxidised (In at +3, Si at +4, Zn at +2), so no cation dopes them, and they have no carriers. A learned potential cooled each from a melt, at 30 K/ps from 1,900 to 700 K, at no pressure. Its cations began mixed at random, and cells so small can't show whether they would separate. r²SCAN relaxed the cells to zero pressure, though a cube keeps a shear stress, mostly of 1 to 2 GPa, and aged them: it put a vacancy (neutral, and +2) or a proton at each O, or a hydride beside each metal atom, relaxed, undid that and relaxed again, and kept forms that were over 0.04 eV lower with no O–O or metal–metal bond. A wider search can still find lower ones. A sputtered or ALD film isn't made so, and its structure may differ.", "known_errors": "A random sample of defects was repeated, across some tens of amorphous oxides of In or Sn with various other cations. At the same structures, 55 r²SCAN barriers differed in VASP by 0.04 eV (root mean square; 5% of their mean). Against the RPA at the same structures, 227 barriers differed by 14% of their mean in r²SCAN, 8% in HSE06, 7% in DD-PBE0 and 18% in HISS (root mean squares). On average r²SCAN's were 7% lower, and HISS's 7% higher. The following tests are of the same methods in amorphous In–Ga–Zn oxides, and not in this film. At 34 sites r²SCAN's search was repeated with twice the effort and another seed. Of their 50 lowest barriers, 37 stayed within 0.05 eV. The rest moved by a median of 24%, and three several-fold, mostly as the defect began in another form. At the full cutoff and with opposite finite differences, 12 hops' r²SCAN prefactors moved by 0.08 of a decade (root mean square; 20%), but the harmonic approximation itself wasn't tested. Converged again in cells eight times as large, in r²SCAN at the lower cutoff, 61 barriers moved by 0.10 eV (root mean square; 12% of their mean), and most where the defect rearranges the film widely. Nine more had saddles whose filled level lay over r²SCAN's conduction edge or within 0.3 eV of it, and at least four of those ionised. Even with their electrons kept at the defect, the nine fell by 25% on average (17% in HSE06 at those structures), and two by over 75%. ", "lab_check": "Nothing that this method gives for defects in this film has been checked against measurements. Against six measured amorphous oxides with Sn or Mg, HSE06's gaps were on average 31% too narrow, and HISS's and DD-PBE0's 12 and 15% off (root mean squares). What follows is of the same method in oxides of In, Ga and Zn alone. We found no measured barrier or rate that is known to be this defect's, so these values are unchecked. Models of films' anneals and transistors' drift that were built on like calculations have missed their tests against measurements.", "cell": {"atoms": "In30 Si10 Zn20 O85", "side_Å": 12.18, "film's_density_g/cm³": 5.81}, "site": "cell 1, site 87 (In2Zn2), an O that was chosen at random, apart from its cell's others", "charges": [{"charge": "+2", "start": {"vacant_O_site_in_the_perfect_film,_which_isn't_the_chosen_one": {"its_metals_(and_how_many_O_each_has)": "Zn at 2.04 Å (4 O), In at 2.17 Å (5 O), In at 2.19 Å (5 O), In at 2.32 Å (6 O)", "Bader_charge_e": -1.27, "electron's_potential_energy_over_the_mean_at_O_eV": 0.09}}, "search": "20 relaxations at neighbouring places, 52 NEBs and 44 saddles", "hops": [{"hop": "the vacancy moves", "saddles_on_the_way": 1, "at_the_highest": "a rearrangement on the way", "film's_change": {"furthest_move": "O by 2.01 Å", "move_over_0.5_Å": "16 O, 6 Zn, 4 In and 1 Si", "bonds_broken": "8 In–O and 7 Zn–O", "bonds_made": "6 In–O, 1 Si–O and 6 Zn–O"}, "saddle": {"its_unstable_mode_moves_most": "Zn", "moving_O's_metals": "Si at 1.60 Å (4 O), In at 2.09 Å (5 O)", "atoms_within_3.5_Å_of_the_moving_O_xyz": "O 0.00 0.00 0.00; Si 1.20 0.54 -0.91; In -1.59 -0.60 -1.20; O 0.95 2.12 -1.21; O -0.31 -2.38 -1.08; O 2.59 0.45 0.00; Zn 1.13 -2.43 0.34; O 1.49 -0.35 -2.27; O -2.41 0.55 1.50; O 2.04 -1.48 1.78; O -1.07 0.72 -2.91; O -2.75 -1.79 0.26; In -1.09 1.91 2.55; Si 3.13 -0.41 1.32; Zn -2.81 1.99 0.12", "imaginary_wavenumber_cm⁻¹": 29}, "end": {"metals_about_the_emptied_site": "InSiZn"}, "end_over_the_start_eV": {"r²SCAN": -0.61, "HSE06": -0.76, "DD-PBE0": -0.8, "HISS": -0.95}, "barrier_eV": {"r²SCAN": 0.38, "HSE06": 0.42, "DD-PBE0": 0.43, "HISS": 0.42}, "barrier's_range_across_methods": {"eV": 0.04, "percent_of_their_mean": 10}, "zero-point_change_eV": -0.01, "rates": {"100 °C": {"prefactor_THz": 54.0, "log10_of_the_rate_per_second": {"r²SCAN": 8.6, "HSE06": 8.0, "DD-PBE0": 8.0, "HISS": 8.1}, "range_in_decades": 0.6}, "250 °C": {"prefactor_THz": 55.0, "log10_of_the_rate_per_second": {"r²SCAN": 10.1, "HSE06": 9.7, "DD-PBE0": 9.6, "HISS": 9.7}, "range_in_decades": 0.4}, "400 °C": {"prefactor_THz": 56.0, "log10_of_the_rate_per_second": {"r²SCAN": 10.9, "HSE06": 10.6, "DD-PBE0": 10.6, "HISS": 10.6}, "range_in_decades": 0.3}}, "notes": ["At the saddle, a run in relaxed HSE06 failed."]}, {"hop": "the vacancy moves", "saddles_on_the_way": 2, "film's_change": {"furthest_move": "O by 2.87 Å", "move_over_0.5_Å": "19 O, 9 In and 6 Zn", "bonds_broken": "15 In–O and 5 Zn–O", "bonds_made": "15 In–O and 5 Zn–O"}, "saddle": {"its_unstable_mode_moves_most": "O", "moving_O's_metals": "Zn at 1.89 Å (4 O), In at 2.08 Å (6 O), In at 2.10 Å (5 O)", "atoms_within_3.5_Å_of_the_moving_O_xyz": "O 0.00 0.00 0.00; Zn -0.86 1.42 0.91; In 1.37 -0.87 -1.29; In -1.35 -1.57 0.31; O -2.36 0.18 1.15; O -0.15 -2.47 -1.19; O 2.58 1.17 -0.31; O 2.18 -1.94 0.40; O 0.98 0.55 -2.81; O -0.85 3.09 -0.09; In 3.14 -0.20 1.19; O -1.06 -2.65 1.97; In -1.16 0.64 -3.20; O -0.42 1.88 2.91", "imaginary_wavenumber_cm⁻¹": 82}, "end": {"metals_about_the_emptied_site": "In4"}, "end_over_the_start_eV": {"r²SCAN": -0.71, "HSE06": -0.65, "DD-PBE0": -0.66, "HISS": -0.69}, "barrier_eV": {"r²SCAN": 0.78, "HSE06": 0.83, "DD-PBE0": 0.82, "HISS": 0.79}, "barrier's_range_across_methods": {"eV": 0.05, "percent_of_their_mean": 6}, "zero-point_change_eV": 0.01, "rates": {"100 °C": {"prefactor_THz": 0.41, "log10_of_the_rate_per_second": {"r²SCAN": 1.0, "HSE06": 0.4, "DD-PBE0": 0.5, "HISS": 0.9}, "range_in_decades": 0.6}, "250 °C": {"prefactor_THz": 0.43, "log10_of_the_rate_per_second": {"r²SCAN": 4.1, "HSE06": 3.6, "DD-PBE0": 3.7, "HISS": 4.0}, "range_in_decades": 0.5}, "400 °C": {"prefactor_THz": 0.45, "log10_of_the_rate_per_second": {"r²SCAN": 5.8, "HSE06": 5.4, "DD-PBE0": 5.5, "HISS": 5.7}, "range_in_decades": 0.4}}}, {"hop": "the vacancy moves", "saddles_on_the_way": 2, "film's_change": {"furthest_move": "O by 1.63 Å", "move_over_0.5_Å": "13 O, 5 Zn and 4 In", "bonds_broken": "6 In–O and 5 Zn–O", "bonds_made": "5 In–O and 5 Zn–O"}, "saddle": {"its_unstable_mode_moves_most": "O", "moving_O's_metals": "In at 1.99 Å (5 O), In at 1.99 Å (5 O)", "atoms_within_3.5_Å_of_the_moving_O_xyz": "O 0.00 0.00 0.00; In -0.76 -1.66 0.79; In 0.96 0.98 -1.44; Zn 0.06 1.32 2.24; O -0.54 2.41 -0.98; O -0.24 -0.58 2.66; O 2.79 0.22 -0.35; O -2.80 -1.31 0.24; Si -2.10 2.32 -0.50; In 0.13 -1.98 -2.52; O -2.46 1.83 1.01; O -0.64 -3.04 -0.87; O 1.00 -0.17 -3.21; Si 3.04 -1.40 -0.33; O 2.18 -2.18 -1.50", "imaginary_wavenumber_cm⁻¹": 139}, "end": {"metals_about_the_emptied_site": "In4"}, "end_over_the_start_eV": {"r²SCAN": 0.16, "HSE06": 0.16, "DD-PBE0": 0.16, "HISS": 0.15}, "barrier_eV": {"r²SCAN": 0.86, "HSE06": 0.86, "DD-PBE0": 0.87, "HISS": 0.88}, "barrier's_range_across_methods": {"eV": 0.01, "percent_of_their_mean": 2}, "zero-point_change_eV": -0.01, "other_saddles_that_slow_it": [{"over_r²SCAN's_highest_eV": {"r²SCAN": -0.03, "HSE06": -0.07, "DD-PBE0": -0.08, "HISS": -0.15}, "imaginary_wavenumber_cm⁻¹": 44, "zero-point_change_eV": 0.0, "prefactor_THz": {"100 °C": 7.9, "250 °C": 8.5, "400 °C": 8.8}}], "rates": {"100 °C": {"prefactor_THz": 5.1, "log10_of_the_rate_per_second": {"r²SCAN": 1.0, "HSE06": 1.0, "DD-PBE0": 0.9, "HISS": 0.9}, "range_in_decades": 0.1}, "250 °C": {"prefactor_THz": 5.0, "log10_of_the_rate_per_second": {"r²SCAN": 4.3, "HSE06": 4.3, "DD-PBE0": 4.3, "HISS": 4.2}, "range_in_decades": 0.1}, "400 °C": {"prefactor_THz": 5.0, "log10_of_the_rate_per_second": {"r²SCAN": 6.1, "HSE06": 6.2, "DD-PBE0": 6.1, "HISS": 6.1}, "range_in_decades": 0.0}}, "notes": ["Its rates count the other saddle given too, while the barrier and the prefactor beside them are those of r²SCAN's highest alone. A height over it is from single points at both saddles, as the search left them, with spin tested only at a narrow gap."]}], "notes": ["At the start, relaxing in HSE06 led to another structure, with a move of 0.5 Å, so that has no value."]}, {"charge": "0", "start": {"vacant_O_site_in_the_perfect_film": {"its_metals_(and_how_many_O_each_has)": "Zn at 1.99 Å (4 O), In at 2.10 Å (6 O), In at 2.12 Å (6 O), Zn at 2.17 Å (4 O)", "Bader_charge_e": -1.27, "electron's_potential_energy_over_the_mean_at_O_eV": 0.07}, "trapped_electrons": {"of_the_highest_filled_level": "In with 4 O has 23% (and gains 0.68 e), In with 5 O has 15% (and gains 0.39 e)", "closest_of_those_metals": "In–In at 2.80 Å, against 3.25 in the perfect film"}}, "search": "13 relaxations at neighbouring places, 17 NEBs and 14 saddles", "ionising": "It can give electrons to the conduction band. In r²SCAN the lowest such way found has its top 0.53 eV over the start. That is only an upper bound, and has no rate, since the band lies well over its true edge at this k-point. That way is lower than any hop that was found at this charge, so in r²SCAN it would probably ionise first.", "hops": [{"hop": "the vacancy moves", "saddles_on_the_way": 1, "film's_change": {"furthest_move": "O by 3.18 Å", "move_over_0.5_Å": "1 O and 1 Zn", "bonds_broken": "1 Si–O and 3 Zn–O", "bonds_made": "1 In–O and 2 Zn–O"}, "saddle": {"its_unstable_mode_moves_most": "O", "moving_O's_metals": "Zn at 2.09 Å (4 O), In at 2.11 Å (5 O), In at 2.12 Å (5 O)", "atoms_within_3.5_Å_of_the_moving_O_xyz": "O 0.00 0.00 0.00; Zn -0.08 1.33 -1.61; In 0.65 -1.61 -1.19; In -1.33 -1.04 1.28; Si 1.72 0.78 1.17; O 2.53 -0.09 0.01; O 0.18 -2.65 0.72; Zn -0.24 2.55 1.04; O -2.66 0.52 0.75; O 0.10 -0.15 -2.95; O 1.65 -0.09 2.55; O -1.02 2.76 -0.77; O 1.80 2.32 -1.55", "imaginary_wavenumber_cm⁻¹": 238}, "end": {"trapped_electrons": {"of_the_highest_filled_level": "Zn with 3 O has 22% (and gains 0.50 e), Si with 3 O has 19% (and gains 0.90 e)", "closest_of_those_metals": "Zn–Si at 2.48 Å, against 3.16 in the perfect film"}, "metals_about_the_emptied_site": "InSiZn2"}, "end_over_the_start_eV": {"r²SCAN": 1.64, "HSE06": 1.79, "DD-PBE0": 1.83, "HISS": 1.96, "HSE06, relaxed": 1.79}, "barrier_eV": {"r²SCAN": 2.7, "HSE06": 2.91, "DD-PBE0": 3.01, "HISS": 3.29, "HSE06, relaxed": 2.92}, "barrier's_range_across_methods": {"eV": 0.59, "percent_of_their_mean": 20}, "zero-point_change_eV": -0.06, "rates": {"100 °C": {"prefactor_THz": 11.0, "log10_of_the_rate_per_second": {"DD-PBE0": -27.7, "HISS": -31.4}, "range_in_decades": 3.7}, "250 °C": {"prefactor_THz": 8.2, "log10_of_the_rate_per_second": {"DD-PBE0": -16.1, "HISS": -18.8}, "range_in_decades": 2.7}, "400 °C": {"prefactor_THz": 7.2, "log10_of_the_rate_per_second": {"DD-PBE0": -9.7, "HISS": -11.8}, "range_in_decades": 2.1}}, "notes": ["At the saddle, in r²SCAN, HSE06 and relaxed HSE06, the highest filled level lies over the conduction edge or within 0.3 eV of it, so in a larger cell the band may take its electrons."]}], "notes": ["The search went on past any minimum in which its electrons stayed on the same two metals, or in the same lone pair of a Sn, Sb or Ge, and counted that as its own site."]}], "note_on_the_runs": "A run of rough relaxations has up to four, with the time of all and the steps of the longest.", "run_times": ["rough r²SCAN relaxations of a search, in our DFT code, 11 runs (144 atoms): 122 to 1,059 s each on 4 vCPUs (AMD EPYC, Intel Xeon).", "rough r²SCAN bands, with their saddles and descents, in our DFT code, 69 runs (144 atoms): 145 to 3,728 s each on 4 vCPUs (AMD EPYC, Intel Xeon).", "r²SCAN saddle search and single point, in our DFT code, 5 runs (144 atoms): 273 to 583 s each on 8 vCPUs (Intel Xeon).", "single points in HSE06, DD-PBE0, HISS, with the search for lower states, in our DFT code, 8 runs (144 atoms): 34 to 94 s each on one H100.", "r²SCAN relaxation and single point, in our DFT code, 4 runs (144 atoms): 405 to 460 s each on 8 vCPUs (Intel Xeon).", "HSE06 relaxation and single point, in our DFT code, 4 runs (144 atoms): 21 to 37 s each on one H100.", "the whole cell's rough r²SCAN force constants, by finite differences, in our DFT code, 7 runs (144 atoms): 115 to 191 s each on one H100.", "HSE06 saddle search and single point, in our DFT code, 3 runs (144 atoms): 24 to 32 s each on one H100.", "single points in r²SCAN, HSE06, DD-PBE0, HISS, with the search for lower states, in our DFT code, 2 runs (144 atoms): 40 to 49 s each on one H100."]}